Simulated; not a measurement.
{"formula": "Ni2GeSe4", "space_group": "Pnma", "property": "Bader charges", "method": {"name": "r²SCAN, with Bader's analysis of the density", "program": "our DFT code", "known_error": "In our tests on over 100 crystals, our DFT code's and VASP's mean charges of an element differed by 0.01 e in the median, and by about 0.3 e at most, in perchlorates, where our DFT code's match a calculation with all the electrons."}, "notes": ["A Bader charge is not an oxidation state: in a salt it's usually smaller, and in an alloy it also counts how the atoms share the space.", "Our own script averages the atoms' charges, and gives any maximum of the density on a bond between two like atoms of a non-metal or metalloid to those atoms.", "The remaining notes are on the crystal's structure and ground state.", "r²SCAN's large moments can open a gap in a chalcogenide or pnictide of Fe, Co or Ni that is really a metal, as FeSe is, though a real gap may also be over twice as wide.", "r²SCAN can choose the wrong magnetic order, or give one to a crystal that really has none."], "caution": "The crystal's structure or ground state is in some doubt; see the notes after the results.", "structure": {"cell": {"a": 12.704, "b": 7.383, "c": 6.069}, "sites": [["Ni", "4a", 0, 0, 0], ["Ni", "4c", 0.2346, 0.25, 0.4961], ["Ge", "4c", 0.4131, 0.25, 0.0753], ["Se", "4c", 0.0793, 0.25, 0.2463], ["Se", "4c", 0.4098, 0.25, 0.6864], ["Se", "8d", 0.1687, 0.5019, 0.7568]], "relaxed_in": "r²SCAN", "starting_structure": "a guess, made by putting other elements into another crystal's structure, and relaxing or resizing it with learned potentials"}, "values": {"mean_charges_e": {"Ni": 0.7, "Ge": 0.99, "Se": -0.6}, "mean_basin_volumes_Å3": {"Ni": 11.8, "Ge": 15.6, "Se": 25.8}}, "ground_state": {"method": "r²SCAN", "program": "our DFT code", "energy_above_hull_meV_per_atom": 15, "magnetic_order": "antiferromagnetic"}, "notes_on_the_results": {"notes": ["The remaining notes are on the crystal's structure and ground state.", "A non-collinear magnetic order, of which none was calculated, is likely to be lower.", "In its magnetic order, a distortion shifts atoms by up to 0.07 Å, which is averaged out in the structure that is given."]}, "run_times": {"this_property": ["Our DFT code, r²SCAN single point with Bader charges (28 atoms, 90 k-points, spin-polarised): 6.6 min on 16 vCPUs (Intel Xeon)."]}}